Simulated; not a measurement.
{"material": "P6₃/mmc PtSb(10-10) on Immm LiC(011)", "family": "metals on semiconductors and insulators", "design": {"substrate": "LiC", "film": "PtSb", "fit": 1}, "method": "One abrupt interface between two stoichiometric slabs in vacuum, at 0 K, with the film strained to the substrate. Indices are on the axes of each space group's standard setting. Each crystal was relaxed beforehand in r²SCAN+rVV10 in VASP. The learned potential PET-MAD ranked its faces and endings, and with D3 chose the arrangement, and but for magnetic metals and some other magnets set the film's thinning and inner displacements and each slab's far face, which DFT holds as they are. r²SCAN+rVV10 in our DFT code (PAW, 480 eV, dipole correction) relaxed up to 6 Å on each side of the interface, and the same atoms of each slab alone, for up to three pairs of endings. The values are those of the pair with the highest work of separation less the cost of its two cuts, which is the potential's less what the bare slabs gain in DFT. Band edges are those of the unstrained bulk crystals in HSE06, plus any spin–orbit shift from r²SCAN in VASP, lined up by the atoms' potentials in each slab's middle, and followed to the interface along any field there.", "check_against_measurements": {"summary": "The barriers were compared with published measurements on 249 pairs, whatever face was measured and with a pair's two barriers related by its measured gap, and were 0.45 eV off for electrons and 0.53 for holes (root mean square), with the largest misses on wide gaps. Their differences between two substrates under one metal beat predicting none, though for electrons only narrowly without the gaps of over 5 eV, but those between two metals on one substrate didn't: they were 0.44 eV off against 0.38, though 70% of those measured at 0.2 eV or more had the right sign. The works were compared with those of 62 pairs, mostly from liquid drops on ceramics or glass and then raised by 28% (the median by which the solid metals' calculated surface energies exceed their liquids' measured surface tensions), and were 0.76 J/m² too high on average, most of all on nitrides, SiC and diamond, and their differences were worse than predicting none (1.04 against 0.54 J/m²). The dipole is unchecked. Where two metals' barriers were calculated to differ by 0.65 eV or more, the measured difference was typically a third of that, so a ranking of metals is the calculation's, and may not hold in real contacts. The 25 electron barriers that were calculated at 0.6 eV or less, with 1.5 eV or more for holes, were 0.5 eV too low on average. About a fifth of the library was added after this comparison: most of its magnets, ordered alloys and semimetals, every crystal of over 24 atoms, and those with Pr, Nd or a noble gas. Eleven electron barriers with those metals, seven of them Cr's, were then 0.77 eV off, or 0.43 without Cr on BN, which was 2.2 eV too low. Three more were stopped unfinished.", "properties": {"electron barrier": {"bar": "missed, with an error in a change of substrate of 0.63 eV, against a bar of 0.40 and 1.31 for predicting no change", "least_change_taken_as_resolved": "0.65 eV"}, "hole barrier": {"bar": "missed, with an error in a change of substrate of 0.80 eV, against a bar of 0.40 and 1.71 for predicting no change", "least_change_taken_as_resolved": "0.8 eV"}}, "failed": {"a barrier's change between two metals on one substrate": "an error of 0.44 eV, against a bar of 0.40 and 0.38 for predicting no change", "work of separation": "an error in a change of 1.04 J/m², against a bar of 0.45 and 0.54 for predicting no change"}}, "known_limit": "Against measurements of liquid metals on crystals with a gap, this method's works of separation did worse than predicting no change. They are those of ideal, clean faces, and can be many times the measured ones, above all on diamond, SiC and nitrides. Our DFT code often warns that a k-mesh, which is shifted off Γ, lacks the crystal's symmetry. For 107 bulk crystals with that warning, the HSE06 gaps were within 0.1 eV of VASP's. Its effect on the slabs is untested.", "warnings": ["Nothing tests how far the two crystals would react in time, or whether this interface could be grown. Other faces, endings or oxygen contents can give very different values."], "caution": "Some of these results are doubtful; see the notes after them.", "substrate": {"formula": "LiC", "space_group": "Immm", "lattice_lengths_A": [3.582, 4.812, 5.329], "face": "(011)", "cells_in_the_ending": 1, "outer_planes_before_relaxing": "Li, C at 0.5 Å, C at 1.4 Å, Li at 1.9 Å", "on_the_relaxed_bare_face": "each element's outermost atom lies at a depth of 0.0 Å for Li and 0.4 Å for C", "hse06_gap_eV": 4.64, "r2scan_rvv10_gap_without_spin_orbit_coupling_eV": 3.68, "spin_orbit_coupling_included": false, "bare_ionisation_energy_eV": 6.17, "bare_electron_affinity_eV": 1.52}, "film": {"formula": "PtSb", "space_group": "P6_3/mmc", "lattice_lengths_A": [4.16, 4.16, 5.52], "face": "(10-10)", "cells_in_the_ending": 1, "outer_planes_before_relaxing": "Sb, Pt₂ at 1.2 Å, Sb at 2.4 Å", "on_the_relaxed_bare_face": "each element's outermost atom lies at a depth of 0.0 Å for Sb and 1.2 Å for Pt", "note": "The lattice lengths are the unstrained crystal's, and the bare levels the strained film's.", "bare_work_function_eV": 4.62}, "fit": "4 cells of PtSb(10-10) on 7 of LiC(011), with [2-423] along [5-11], in 90.0 Å² and 232 atoms; the film is strained by +1.7% and −3.7% in the plane and +1.2% along its normal", "values": {"electron_barrier_eV": 1.82, "hole_barrier_eV": 2.83, "work_of_separation_J_per_m2": 0.36, "shortest_distance_across_A": 2.18, "interface_dipole_eV": 1.28}, "standard_errors": {}, "definitions": {"electron_barrier_eV": "The substrate's conduction edge less the Fermi level.", "hole_barrier_eV": "The Fermi level less the substrate's valence edge.", "work_of_separation_J_per_m2": "The energy to part the interface into two relaxed slabs, with the film still strained.", "shortest_distance_across_A": "The shortest distance between an atom of the substrate and one of the film.", "interface_dipole_eV": "How far joining raises the film's levels against the substrate's, from where a common vacuum level puts them."}, "search": ["the learned potential PET-MAD, with D3's dispersion, relaxed 32 placings, and has a work of separation of 0.51 J/m² for this one", "LiC ends, before relaxing and in one cell of its face, in Li, C at 0.5 Å, C at 1.4 Å, Li at 1.9 Å", "PtSb ends, before relaxing and in one cell of its face, in Sb, Pt₂ at 1.2 Å, Sb at 2.4 Å"], "other_endings": [], "bonding": "shortest distance across 2.18 Å (Sb–C, the film's atom first); contacts within 1.17 times their covalent radii and 0.7 Å of both atoms' shortest: Sb–C 2.2 per nm² at 2.18–2.20 Å, Sb–Li 3.3 per nm² at 2.68–2.84 Å, Pt–Li 2.2 per nm² at 2.96–3.08 Å", "structure": {"cell_A": [[-8.954, 3.59, 0.0], [-7.164, -7.18, 0.0], [0.0, 0.0, 48.0]], "symbols": "Li C C Li Li C C Li Li C C Li Li C C Li Li C C Li Li C C Li Li C C Li Li C C Li Li C C Li Li C C Li Li C C Li Li C C Li Li C C Li Li C C Li Li C C Li Li C C Li Li C C Li Li C C Li Li C C Li Li C C Li Li C C Li Li C C Li Li C C Li Li C C Li Li C C Li Li C C Li Li C C Li Li C C Li Li C C Li Li C C Li Li C C Li Li C C Li Li C C Li Li C C Li Li C C Li Li C C Li Li C C Li Li C C Li Li C C Li Li C C Li Li C C Li Li C C Li Sb Pt Pt Sb Sb Pt Pt Sb Sb Pt Pt Sb Sb Pt Pt Sb Sb Pt Pt Sb Sb Pt Pt Sb Sb Pt Pt Sb Sb Pt Pt Sb Sb Pt Pt Sb Sb Pt Pt Sb Sb Pt Pt Sb Sb Pt Pt Sb Sb Pt Pt Sb Sb Pt Pt Sb Sb Pt Pt Sb Sb Pt Pt Sb", "substrate_atoms": 168, "positions_from_the_learned_potential_A": [[-12.54, -2.34, 6.67], [-12.54, -0.25, 7.05], [-10.74, -2.96, 7.94], [-10.74, -0.82, 8.42], [-10.75, -2.72, 10.13], [-10.75, -0.57, 10.61], [-12.54, -3.32, 11.53], [-12.54, -1.18, 12.0], [-12.54, -3.08, 13.71], [-12.54, -0.94, 14.17], [-12.54, -0.1, 15.1], [-10.75, -1.55, 15.57], [-10.75, -3.44, 17.28], [-10.75, -1.3, 17.74], [-10.75, -0.46, 18.67], [-12.54, -1.91, 19.14], [-10.75, -0.22, 20.85], [-12.54, -1.67, 21.32], [-12.56, -0.81, 22.23], [-10.74, -2.29, 22.65], [-12.58, -0.67, 24.37], [-10.78, -2.02, 24.77], [-10.92, -1.24, 25.74], [-12.82, -1.26, 27.0], [-8.96, -2.34, 6.67], [-8.96, -0.25, 7.05], [-7.16, -2.96, 7.94], [-7.16, -0.82, 8.42], [-7.17, -2.72, 10.13], [-7.17, -0.57, 10.61], [-8.95, -3.32, 11.53], [-8.95, -1.18, 12.0], [-8.95, -3.08, 13.71], [-8.95, -0.94, 14.17], [-8.95, -0.1, 15.1], [-7.16, -1.55, 15.57], [-7.16, -3.44, 17.28], [-7.16, -1.3, 17.74], [-7.16, -0.46, 18.67], [-8.95, -1.91, 19.14], [-7.16, -0.22, 20.85], [-8.95, -1.67, 21.32], [-8.97, -0.78, 22.2], [-7.17, -2.27, 22.6], [-9.01, -0.56, 24.35], [-7.2, -1.98, 24.69], [-7.16, -1.1, 25.57], [-9.02, -2.68, 25.77], [-10.75, 1.25, 6.67], [-1.79, -0.25, 7.05], [-8.95, 0.63, 7.94], [-8.95, 2.77, 8.42], [-8.96, 0.87, 10.13], [-8.96, 3.02, 10.61], [-10.75, 0.27, 11.53], [-1.79, -1.18, 12.0], [-10.75, 0.51, 13.71], [-1.79, -0.94, 14.17], [-1.79, -0.1, 15.1], [-8.95, 2.04, 15.57], [-8.95, 0.15, 17.28], [-8.95, 2.29, 17.74], [-8.95, 3.13, 18.67], [-10.75, 1.68, 19.14], [-8.95, 3.37, 20.85], [-1.79, -1.67, 21.32], [-1.77, -0.86, 22.27], [-8.94, 1.35, 22.72], [-1.77, -0.73, 24.47], [-8.96, 1.55, 25.01], [-8.91, 2.1, 26.13], [-10.57, 0.58, 26.6], [-5.37, -2.34, 6.67], [-5.37, -0.25, 7.05], [-3.58, -2.96, 7.94], [-3.58, -0.82, 8.42], [-3.58, -2.72, 10.13], [-3.59, -0.57, 10.61], [-5.37, -3.32, 11.53], [-5.37, -1.18, 12.0], [-5.37, -3.08, 13.71], [-5.37, -0.94, 14.17], [-5.37, -0.1, 15.1], [-3.58, -1.55, 15.57], [-3.58, -3.44, 17.28], [-3.58, -1.3, 17.74], [-3.58, -0.46, 18.67], [-5.37, -1.91, 19.14], [-3.58, -0.22, 20.85], [-5.37, -1.67, 21.32], [-5.35, -0.81, 22.23], [-3.58, -2.25, 22.72], [-5.36, -0.56, 24.4], [-3.61, -1.99, 24.93], [-3.71, -1.66, 26.13], [-5.73, -2.7, 26.13], [-7.16, 1.25, 6.67], [-14.33, -3.84, 7.05], [-5.37, 0.63, 7.94], [-12.53, -4.42, 8.42], [-5.37, 0.87, 10.13], [-12.54, -4.16, 10.61], [-7.16, 0.27, 11.53], [-7.16, 2.41, 12.0], [-7.16, 0.51, 13.71], [-7.16, 2.65, 14.17], [-14.33, -3.69, 15.1], [-5.37, 2.04, 15.57], [-5.37, 0.15, 17.28], [-12.54, -4.89, 17.74], [-12.54, -4.05, 18.67], [-7.16, 1.68, 19.14], [-12.54, -3.81, 20.85], [-7.16, 1.92, 21.32], [-7.14, 2.7, 22.29], [-5.35, 1.34, 22.75], [-14.29, -4.24, 24.52], [-5.28, 1.55, 25.09], [-12.35, -4.98, 26.15], [-6.85, 0.61, 26.74], [-3.58, 1.25, 6.67], [-10.75, -3.84, 7.05], [-1.79, 0.63, 7.94], [-8.95, -4.42, 8.42], [-8.96, -6.31, 10.13], [-8.96, -4.16, 10.61], [-3.58, 0.27, 11.53], [-10.75, -4.77, 12.0], [-3.58, 0.51, 13.71], [-10.75, -4.53, 14.17], [-10.75, -3.69, 15.1], [-8.95, -5.14, 15.57], [-1.79, 0.15, 17.28], [-8.95, -4.89, 17.74], [-8.95, -4.05, 18.67], [-10.75, -5.5, 19.14], [-8.95, -3.81, 20.85], [-10.75, -5.26, 21.32], [-10.75, -4.46, 22.27], [-8.94, -5.89, 22.78], [-10.79, -4.17, 24.43], [-8.9, -5.91, 25.04], [-8.92, -4.73, 25.44], [-3.07, 1.21, 26.8], [-7.16, -5.93, 6.67], [-7.16, -3.84, 7.05], [-14.33, -2.96, 7.94], [-5.37, -4.42, 8.42], [-14.33, -2.72, 10.13], [-5.38, -4.16, 10.61], [-7.16, -6.91, 11.53], [-7.16, -4.77, 12.0], [-7.16, -6.67, 13.71], [-7.16, -4.53, 14.17], [-7.16, -3.69, 15.1], [-5.37, -5.14, 15.57], [-14.33, -3.44, 17.28], [-5.37, -4.89, 17.74], [-5.37, -4.05, 18.67], [-7.16, -5.5, 19.14], [-5.37, -3.81, 20.85], [-7.16, -5.26, 21.32], [-7.17, -4.41, 22.23], [-14.33, -2.32, 22.72], [-7.17, -4.13, 24.32], [-14.36, -2.13, 24.92], [-5.45, -4.67, 25.58], [-7.12, -5.4, 26.71], [-10.48, -0.4, 41.33], [-8.28, -1.31, 40.08], [-8.66, 1.39, 40.08], [-14.06, -4.0, 38.99], [-8.47, 0.04, 37.74], [-6.23, -0.86, 36.55], [-6.67, 1.84, 36.54], [-8.91, 2.74, 35.33], [-10.48, -0.4, 34.15], [-8.25, -1.3, 32.92], [-8.69, 1.4, 32.96], [-14.06, -3.95, 31.7], [-8.44, 0.09, 30.54], [-10.15, -1.7, 29.51], [-10.68, 0.94, 29.33], [-8.92, 2.71, 28.19], [-6.45, 0.49, 41.33], [-4.25, -0.41, 40.08], [-11.79, -4.9, 40.08], [-10.03, -3.1, 38.99], [-4.44, 0.94, 37.74], [-2.2, 0.04, 36.55], [-9.81, -4.44, 36.54], [-12.05, -3.55, 35.33], [-6.45, 0.49, 34.15], [-4.21, -0.4, 32.94], [-11.84, -4.9, 32.93], [-10.04, -3.13, 31.74], [-4.44, 0.95, 30.52], [-6.24, -0.86, 29.38], [-6.69, 1.8, 29.34], [-12.12, -3.83, 28.0], [-9.58, -5.79, 41.33], [-7.38, -6.69, 40.08], [-7.76, -4.0, 40.08], [-6.0, -2.2, 38.99], [-7.57, -5.34, 37.74], [-14.29, -2.65, 36.55], [-5.78, -3.54, 36.54], [-8.02, -2.65, 35.33], [-9.58, -5.79, 34.15], [-7.34, -6.67, 32.92], [-7.78, -3.99, 32.91], [-6.0, -2.21, 31.73], [-7.58, -5.3, 30.44], [-2.22, 0.11, 29.25], [-9.87, -4.42, 29.3], [-8.02, -2.6, 28.28], [-5.55, -4.89, 41.33], [-12.31, -2.21, 40.08], [-3.73, -3.1, 40.08], [-1.97, -1.31, 38.99], [-12.49, -0.85, 37.74], [-10.26, -1.75, 36.55], [-10.7, 0.94, 36.54], [-3.99, -1.75, 35.33], [-5.56, -4.89, 34.15], [-12.28, -2.2, 32.93], [-3.75, -3.1, 32.92], [-1.97, -1.28, 31.73], [-12.49, -0.89, 30.49], [-14.29, -2.63, 29.17], [-5.79, -3.58, 29.3], [-3.95, -1.67, 28.27]], "relaxed_positions_A": [[-12.54, -2.34, 6.67], [-12.54, -0.25, 7.05], [-10.74, -2.96, 7.94], [-10.74, -0.82, 8.42], [-10.75, -2.72, 10.13], [-10.75, -0.57, 10.61], [-12.54, -3.32, 11.53], [-12.54, -1.18, 12.0], [-12.54, -3.08, 13.71], [-12.54, -0.94, 14.17], [-12.54, -0.1, 15.1], [-10.75, -1.55, 15.57], [-10.75, -3.44, 17.28], [-10.75, -1.3, 17.74], [-10.75, -0.46, 18.67], [-12.54, -1.91, 19.14], [-10.75, -0.22, 20.85], [-12.54, -1.67, 21.32], [-12.54, -0.82, 22.23], [-10.74, -2.3, 22.7], [-12.52, -0.6, 24.36], [-10.75, -2.03, 24.84], [-10.85, -1.16, 25.73], [-12.66, -1.29, 27.03], [-8.96, -2.34, 6.67], [-8.96, -0.25, 7.05], [-7.16, -2.96, 7.94], [-7.16, -0.82, 8.42], [-7.17, -2.72, 10.13], [-7.17, -0.57, 10.61], [-8.95, -3.32, 11.53], [-8.95, -1.18, 12.0], [-8.95, -3.08, 13.71], [-8.95, -0.94, 14.17], [-8.95, -0.1, 15.1], [-7.16, -1.55, 15.57], [-7.16, -3.44, 17.28], [-7.16, -1.3, 17.74], [-7.16, -0.46, 18.67], [-8.95, -1.91, 19.14], [-7.16, -0.22, 20.85], [-8.95, -1.67, 21.32], [-8.96, -0.8, 22.22], [-7.16, -2.28, 22.65], [-8.95, -0.56, 24.4], [-7.16, -2.03, 24.75], [-7.09, -1.15, 25.64], [-8.98, -2.67, 25.92], [-10.75, 1.25, 6.67], [-1.79, -0.25, 7.05], [-8.95, 0.63, 7.94], [-8.95, 2.77, 8.42], [-8.96, 0.87, 10.13], [-8.96, 3.02, 10.61], [-10.75, 0.27, 11.53], [-1.79, -1.18, 12.0], [-10.75, 0.51, 13.71], [-1.79, -0.94, 14.17], [-1.79, -0.1, 15.1], [-8.95, 2.04, 15.57], [-8.95, 0.15, 17.28], [-8.95, 2.29, 17.74], [-8.95, 3.13, 18.67], [-10.75, 1.68, 19.14], [-8.95, 3.37, 20.85], [-1.79, -1.67, 21.32], [-1.76, -0.83, 22.25], [-8.94, 1.34, 22.75], [-1.71, -0.61, 24.42], [-8.92, 1.56, 25.0], [-8.87, 2.09, 26.13], [-10.76, 0.81, 26.36], [-5.37, -2.34, 6.67], [-5.37, -0.25, 7.05], [-3.58, -2.96, 7.94], [-3.58, -0.82, 8.42], [-3.58, -2.72, 10.13], [-3.59, -0.57, 10.61], [-5.37, -3.32, 11.53], [-5.37, -1.18, 12.0], [-5.37, -3.08, 13.71], [-5.37, -0.94, 14.17], [-5.37, -0.1, 15.1], [-3.58, -1.55, 15.57], [-3.58, -3.44, 17.28], [-3.58, -1.3, 17.74], [-3.58, -0.46, 18.67], [-5.37, -1.91, 19.14], [-3.58, -0.22, 20.85], [-5.37, -1.67, 21.32], [-5.35, -0.8, 22.22], [-3.57, -2.28, 22.68], [-5.31, -0.54, 24.4], [-3.53, -2.03, 24.83], [-3.46, -1.17, 25.74], [-5.41, -2.62, 26.0], [-7.16, 1.25, 6.67], [-14.33, -3.84, 7.05], [-5.37, 0.63, 7.94], [-12.53, -4.42, 8.42], [-5.37, 0.87, 10.13], [-12.54, -4.16, 10.61], [-7.16, 0.27, 11.53], [-7.16, 2.41, 12.0], [-7.16, 0.51, 13.71], [-7.16, 2.65, 14.17], [-14.33, -3.69, 15.1], [-5.37, 2.04, 15.57], [-5.37, 0.15, 17.28], [-12.54, -4.89, 17.74], [-12.54, -4.05, 18.67], [-7.16, 1.68, 19.14], [-12.54, -3.81, 20.85], [-7.16, 1.92, 21.32], [-7.15, 2.72, 22.28], [-5.36, 1.35, 22.76], [-14.29, -4.19, 24.54], [-5.31, 1.58, 25.07], [-12.43, -5.02, 26.17], [-6.91, 0.6, 26.74], [-3.58, 1.25, 6.67], [-10.75, -3.84, 7.05], [-1.79, 0.63, 7.94], [-8.95, -4.42, 8.42], [-8.96, -6.31, 10.13], [-8.96, -4.16, 10.61], [-3.58, 0.27, 11.53], [-10.75, -4.77, 12.0], [-3.58, 0.51, 13.71], [-10.75, -4.53, 14.17], [-10.75, -3.69, 15.1], [-8.95, -5.14, 15.57], [-1.79, 0.15, 17.28], [-8.95, -4.89, 17.74], [-8.95, -4.05, 18.67], [-10.75, -5.5, 19.14], [-8.95, -3.81, 20.85], [-10.75, -5.26, 21.32], [-10.75, -4.45, 22.27], [-8.93, -5.88, 22.72], [-10.74, -4.18, 24.46], [-8.86, -5.74, 24.92], [-8.89, -4.72, 25.63], [-3.18, 0.83, 26.54], [-7.16, -5.93, 6.67], [-7.16, -3.84, 7.05], [-14.33, -2.96, 7.94], [-5.37, -4.42, 8.42], [-14.33, -2.72, 10.13], [-5.38, -4.16, 10.61], [-7.16, -6.91, 11.53], [-7.16, -4.77, 12.0], [-7.16, -6.67, 13.71], [-7.16, -4.53, 14.17], [-7.16, -3.69, 15.1], [-5.37, -5.14, 15.57], [-14.33, -3.44, 17.28], [-5.37, -4.89, 17.74], [-5.37, -4.05, 18.67], [-7.16, -5.5, 19.14], [-5.37, -3.81, 20.85], [-7.16, -5.26, 21.32], [-7.16, -4.4, 22.23], [-14.33, -2.31, 22.73], [-7.15, -4.17, 24.34], [-14.33, -2.08, 24.93], [-5.35, -4.65, 25.64], [-7.06, -5.26, 26.84], [-10.54, -0.42, 41.42], [-8.34, -1.32, 40.17], [-8.72, 1.37, 40.17], [-14.13, -4.01, 39.08], [-8.53, 0.03, 37.84], [-6.29, -0.87, 36.64], [-6.74, 1.83, 36.64], [-8.98, 2.72, 35.42], [-10.55, -0.42, 34.24], [-8.32, -1.31, 33.02], [-8.77, 1.39, 33.09], [-14.13, -3.94, 31.77], [-8.52, 0.1, 30.67], [-10.17, -1.7, 29.65], [-10.78, 0.94, 29.46], [-9.01, 2.71, 28.23], [-6.51, 0.48, 41.42], [-4.32, -0.43, 40.17], [-11.86, -4.91, 40.17], [-10.1, -3.12, 39.08], [-4.5, 0.93, 37.84], [-2.26, 0.03, 36.64], [-9.87, -4.45, 36.64], [-12.11, -3.56, 35.42], [-6.52, 0.48, 34.24], [-4.28, -0.42, 33.04], [-11.92, -4.91, 33.03], [-10.11, -3.16, 31.84], [-4.53, 0.94, 30.62], [-6.25, -0.88, 29.56], [-6.8, 1.78, 29.45], [-12.22, -3.9, 28.05], [-9.65, -5.8, 41.42], [-7.45, -6.71, 40.17], [-7.83, -4.01, 40.17], [-6.07, -2.22, 39.08], [-7.64, -5.36, 37.84], [-14.35, -2.67, 36.64], [-5.84, -3.56, 36.64], [-8.08, -2.66, 35.42], [-9.65, -5.8, 34.24], [-7.4, -6.69, 33.05], [-7.85, -4.02, 32.99], [-6.06, -2.23, 31.86], [-7.7, -5.38, 30.57], [-2.35, 0.05, 29.39], [-10.0, -4.44, 29.44], [-8.07, -2.63, 28.45], [-5.62, -4.9, 41.42], [-12.37, -2.22, 40.17], [-3.8, -3.12, 40.17], [-2.04, -1.32, 39.08], [-12.56, -0.87, 37.84], [-10.32, -1.77, 36.64], [-10.77, 0.93, 36.64], [-4.05, -1.77, 35.42], [-5.62, -4.91, 34.24], [-12.34, -2.21, 33.04], [-3.79, -3.12, 32.99], [-2.05, -1.31, 31.81], [-12.55, -0.92, 30.56], [-14.37, -2.69, 29.3], [-5.91, -3.63, 29.56], [-4.07, -1.77, 28.34]], "largest_force_eV_per_A": 0.03}, "notes_on_the_results": {"warnings": ["The joined cell has rearranged, moving an atom of Li in LiC by 1.6 Å, and another search could end elsewhere."]}, "run_times": ["structure search with the learned potential PET-MAD and D3 (232 atoms): 1,166 s on 16 vCPUs (AMD EPYC).", "r²SCAN+rVV10 potentials and edges of a bulk crystal in our DFT code (4 atoms): 5 s on 16 vCPUs (AMD EPYC).", "HSE06 band edges of a bulk crystal in our DFT code (4 atoms): 4 s on 16 vCPUs (AMD EPYC).", "r²SCAN+rVV10 relaxation of a slab in our DFT code, 3 runs (64 to 232 atoms): 135 to 892 s each on 16 vCPUs (Intel Xeon).", "r²SCAN+rVV10 single point of a slab in our DFT code, 3 runs (64 to 232 atoms): 109 to 827 s each on 16 vCPUs (Intel Xeon)."]}